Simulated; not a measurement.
{"formula": "LiGdP2S6", "space_group": "P-1", "property": "orbital make-up of the electronic states", "method": {"name": "r²SCAN, with Löwdin's projections of the states", "program": "our DFT code", "known_error": "In our tests on 61 crystals, our DFT code and VASP agreed within 0.05 eV on a centre and 1 point on a share nine times in ten, but another choice of orbitals often changes a share by 10 to 60% of itself, and typically moves a centre by 0.1 eV, or by 0.3 for an early metal's d and 0.7 for a metal's p."}, "notes": ["Our DFT code projects the states on free atoms' orbitals, made orthogonal by Löwdin's method, and our own script averages over energy, so counts and shares are approximate.", "A shell's centre is the mean energy of the middle 80% of its filled states, over all its element's atoms, and its marks are the means around their 10% and 90% points. Its count includes its share of the bonds, so a formally empty shell has one too.", "r²SCAN puts Gd's filled 4f states about 3 eV too high, and its empty ones too low.", "Energies are from the valence-band top, and states are counted down to −12 eV, or −17 for Gd 5d, P 3p and S 3p. A shell may have gaps between its marks, so its centre is a mean and needn't be a level. Weight in a distant band can pull a mark far out, and the centre too.", "The shares of the highest filled and the lowest empty state are means over any states that are degenerate with them. Those within 0.3 eV can differ, since a flatter band nearby can outweigh that state.", "The rest of the states lies in shells that aren't named, such as most elements' outer s, or in no orbital, as between the atoms. Most metals' empty p shells aren't projected on, so their neighbours' counts and shares take in part of that weight.", "The d shell of Gd is wide enough to take in part of the neighbours' states, so its weight in the filled states can be too high.", "These states are calculated without spin–orbit coupling, which would split Gd 4f.", "The remaining notes are on the crystal's structure and ground state.", "The gap in r²SCAN is typically 20 to 30% too narrow, by our tests.", "r²SCAN can choose the wrong magnetic order, or give one to a crystal that really has none."], "caution": "The crystal's structure or ground state is in some doubt; see the notes after the results.", "structure": {"cell": {"a": 6.877, "b": 7.153, "c": 9.159, "alpha": 88.75, "beta": 86.83, "gamma": 84.73}, "sites": [["Li", "2i", 0.0407, 0.1581, 0.1425], ["Gd", "2i", 0.4793, 0.624, 0.2558], ["P", "2i", 0.1433, 0.546, 0.5294], ["P", "2i", 0.4308, 0.8975, 0.9348], ["S", "2i", 0.1358, 0.5477, 0.752], ["S", "2i", 0.172, 0.7933, 0.4297], ["S", "2i", 0.2006, 0.8273, 0.069], ["S", "2i", 0.3433, 0.3368, 0.4557], ["S", "2i", 0.3589, 0.3251, 0.0634], ["S", "2i", 0.3603, 0.0173, 0.7443]], "relaxed_in": "r²SCAN", "starting_structure": "a guess, made by putting other elements into another crystal's structure, and relaxing or resizing it with learned potentials"}, "values": {"filled_shells": {"Gd 5d": {"electrons_per_atom": 1.7, "centre_eV": null, "lower_mark_eV": null, "upper_mark_eV": -0.9}, "Gd 4f": {"electrons_per_atom": 7.1, "centre_eV": -4.56, "lower_mark_eV": -4.7, "upper_mark_eV": -4.5}, "P 3p": {"electrons_per_atom": 2.9, "centre_eV": null, "lower_mark_eV": null, "upper_mark_eV": -2.9}, "S 3p": {"electrons_per_atom": 4.6, "centre_eV": -2.34, "lower_mark_eV": -5.6, "upper_mark_eV": -0.7}}, "shares_within_0.3_eV_of_the_valence_band_top_percent": {"S 3p": 90, "P 3p": 3, "Gd 5d": 2, "Gd 4f": 1, "the rest": 5}, "shares_within_0.3_eV_of_the_conduction_band_bottom_percent": {"Gd 4f": 95, "S 3p": 1, "Gd 5d": 1, "P 3p": 1, "the rest": 2}, "shares_of_the_highest_filled_state_percent": {"S 3p": 87, "P 3p": 4, "Gd 5d": 2, "the rest": 7}, "shares_of_the_lowest_empty_state_percent": {"Gd 4f": 90, "S 3p": 2, "Gd 5d": 2, "P 3p": 1, "the rest": 5}, "other_spins_edge_below_the_valence_band_top_eV": 0.04, "other_spins_edge_above_the_conduction_band_bottom_eV": 0.17, "top_and_bottom_have_opposite_spins": true}, "ground_state": {"method": "r²SCAN", "program": "our DFT code", "energy_above_hull_meV_per_atom": 0, "magnetic_order": "ferromagnetic", "kind_of_order_is_decided_in_this_method": false}, "notes_on_the_results": {"notes": ["Part of Gd 5d lies far down, among the s bands, which pull its lower mark down to −12.2 eV, and can pull its centre too, which comes out at −3.44 eV, so neither is given as a value.", "Part of P 3p lies far down, among the s bands, which pull its lower mark down to −13.0 eV, and can pull its centre too, which comes out at −7.16 eV, so neither is given as a value.", "The remaining notes are on the crystal's structure and ground state.", "The magnetic order is undecided, since the lowest states are too close to rank with confidence."]}, "run_times": {"this_property": ["Our DFT code, r²SCAN single point with density of states (20 atoms, 48 k-points, 384-point k-mesh for the density of states, spin-polarised): 2.0 min on 16 vCPUs (Intel Xeon)."]}}